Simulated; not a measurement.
{"series": "Local modes of Ge_Ga–N_i in wurtzite GaN, by charge", "what_changes": "the charge", "about": "These values are gathered from the members' own records, and the series may have further members that aren't given here. A pair of members is compared in the methods that have both. The methods disagree on it if two put it in opposite orders, each by more than any stated margin, and it's otherwise too close to tell if one is within that margin. Signs are counted likewise. A percentage is null where the mean size is within the margin. Agreement between methods doesn't show that they're right.", "quantities": [{"quantity": "the harmonic wavenumber of the highest local vibrational mode of the defect's light atoms and their neighbours, in cm⁻¹", "methods_and_checks": ["Plane-wave PAW DFT in VASP, by finite displacements, in cells of 64 to 224 sites. Each method relaxes the defect itself, on one fixed lattice. A mode counts as local only outside the host's phonon bands, so a defect with none may still vibrate faster than one whose mode lies in a gap between them. Another method's value is for the mode that is highest in r²SCAN, though it may not be that method's own highest. It's r²SCAN's value times their ratio, which may be from a smaller cell or fewer k-points. A small v is a vacancy. For modes of heavier atoms, r²SCAN passed a check against 45 measured lines in semiconductors, with none in an oxide. It found no mode for one. Its harmonic values of the rest were 2.0% off on average and 9% at worst, and its changes between defects in one host were 8% off, with the right sign in 269 of the 270 that were over 3%. HSE06 was about 2% off, and PBEsol and RPBE 3 to 4% too low."], "members": [{"member": "0", "note": "In r²SCAN it lies 49% above the host's phonon bands. The light atom with the largest share is N (42%), which is nearest to N at 1.43 Å and Ga at 1.85 Å.", "r²SCAN": 1107.0, "HSE06": 1165.0, "PBEsol": 1114.0, "RPBE": 1101.0}, {"member": "+1", "note": "In r²SCAN it lies 71% above the host's phonon bands. The light atom with the largest share is N (51%), which is nearest to N at 1.34 Å and Ge at 1.81 Å.", "r²SCAN": 1272.0, "HSE06": 1338.0, "PBEsol": 1280.0, "RPBE": 1268.0}], "agreement": {"margin": 10.0, "all methods": {"on_each_member's_sign": {"agree": 2, "disagree": 0}, "on_each_pair's_order": {"agree": 1, "disagree": 0}}, "HSE06 against r²SCAN": {"on_each_member's_sign": {"agree": 2, "disagree": 0}, "on_each_pair's_order": {"agree": 1, "disagree": 0}, "mean_difference": 62.0, "mean_absolute_difference_as_percent_of_the_mean_size": 5.2, "mean_absolute_difference_in_changes_between_members_as_percent_of_their_mean_size": 4.8}, "PBEsol against r²SCAN": {"on_each_member's_sign": {"agree": 2, "disagree": 0}, "on_each_pair's_order": {"agree": 1, "disagree": 0}, "mean_difference": 7.5, "mean_absolute_difference_as_percent_of_the_mean_size": 0.6, "mean_absolute_difference_in_changes_between_members_as_percent_of_their_mean_size": 0.6}, "RPBE against r²SCAN": {"on_each_member's_sign": {"agree": 2, "disagree": 0}, "on_each_pair's_order": {"agree": 1, "disagree": 0}, "mean_difference": -5.0, "mean_absolute_difference_as_percent_of_the_mean_size": 0.4, "mean_absolute_difference_in_changes_between_members_as_percent_of_their_mean_size": 1.2}}}]}